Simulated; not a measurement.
{"property": "segregation of a dopant, solute or vacancy to a planar fault", "host": "GaN", "host_structure": "wurtzite", "fault": "I2 stacking fault on (0 0 0 1)", "guest": "interstitial H, at a charge of +1", "series": ["Interstitials at the I2 stacking fault on (0 0 0 1) in wurtzite GaN"], "definition": "A segregation energy is that of the cell with the guest at a site, less that with it at the reference, 11.4 Å from the fault's middle. A negative one means that the fault binds the guest. The cell has a uniform background of opposite charge, and no free carriers. The record is for this charge alone, which needn't be the stable one. The fault is polar: in r²SCAN an electron's potential energy steps by −0.191 eV across it, as the height rises towards the cation face. So a positive guest lies 0.191 eV higher anywhere above the fault, until free carriers screen the step. Its energies are shifted to count from the crystal on the other side, with the repeated cell's own field taken out. Every method takes r²SCAN's step, so they agree more than they otherwise would.", "method": "r²SCAN in our DFT code, with plane waves and PAW, in a fixed periodic cell of 240 sites, in which the faults lie 26 Å apart and the guest 11.0 Å from its images. The learned potential PET-MAD, which knows no charge, relaxed 32 starts, in the empty spheres and bonds near the fault and far from it. r²SCAN relaxed every atom from 26 starts, among them the potential's lowest forms, shaken and without symmetry. The plane waves faded out smoothly about a cutoff of 510 eV, with Gaussian smearing of 0.01 eV, and energies are taken to zero width. The k-mesh was 2×2×1, shifted off Γ. Our DFT code's search for lower electronic states ran on each final structure, and included magnetic ones. HSE06 and PBEsol repeated the main sites as single points on r²SCAN's structures, at 480 and 480 eV. The structures were scaled by 1.000 for PBEsol, which brings the pure host to that functional's own volume. As one of a random few per cent, r²SCAN's single points were repeated in VASP 6.6.1, at 520 eV and from our DFT code's moments. There is no spin–orbit coupling, and no vibration or temperature. Neighbours are listed out to 2.37 Å, or to 1.22 times the nearest one's distance if that is more.", "known_errors": "No segregation energy has been checked against a measurement. Wider or longer cells moved ten guests' energies by 0.003 eV (3%) on average, and at most by 0.019. A search with about three times the starts, and harder shakes, changed one of 32 cases drawn at random by over 0.01 eV: an interstitial H, by 0.08. None of those guests had a lone pair.", "segregation_energy_on_the_lowest_site_found_in_the_fault's_own_layers_eV": {"r2SCAN": 0.007, "HSE06": -0.005, "PBEsol": 0.015, "r2SCAN in VASP": 0.008}, "agreement": "A method is within 0.01 of zero, so the sign is unsure. They span 0.02, or 229% of their mean size.", "lowest_site_near_the_fault": {"height_ang": -3.66, "segregation_energy_eV": {"r2SCAN": -0.02, "HSE06": -0.027, "PBEsol": -0.014, "r2SCAN in VASP": -0.022}}, "sites": [{"height_ang": 0.86, "segregation_energy_eV": {"r2SCAN": 0.173}, "r2SCAN": {"neighbours_ang": "1 N at 1.033, 3 Ga at 2.065, 3 N at 2.308", "bader_charge_e": 0.38, "gap_on_a_mesh_that_misses_the_band_edges_eV": 2.8}}, {"height_ang": -1.07, "segregation_energy_eV": {"r2SCAN": 0.007, "HSE06": -0.005, "PBEsol": 0.015, "r2SCAN in VASP": 0.008}, "r2SCAN": {"neighbours_ang": "1 N at 1.009, 1 Ga at 1.918", "bader_charge_e": 0.24, "gap_on_a_mesh_that_misses_the_band_edges_eV": 2.84}}, {"height_ang": -1.74, "segregation_energy_eV": {"r2SCAN": 0.104}, "r2SCAN": {"neighbours_ang": "1 N at 1.033, 3 Ga at 2.064, 3 N at 2.309", "bader_charge_e": 0.38, "gap_on_a_mesh_that_misses_the_band_edges_eV": 2.85}}, {"height_ang": 1.8, "segregation_energy_eV": {"r2SCAN": 0.261}, "r2SCAN": {"neighbours_ang": "1 N at 1.032, 1 Ga at 2.015, 2 Ga at 2.095, 1 N at 2.246, 2 N at 2.366", "bader_charge_e": 0.39, "gap_on_a_mesh_that_misses_the_band_edges_eV": 2.75}}, {"height_ang": 2.15, "segregation_energy_eV": {"r2SCAN": 0.33}, "r2SCAN": {"neighbours_ang": "1 N at 1.021, 1 Ga at 1.865, 1 Ga at 2.209, 1 Ga at 2.245, 1 N at 2.282", "bader_charge_e": 0.27, "gap_on_a_mesh_that_misses_the_band_edges_eV": 2.72}}, {"height_ang": -3.29, "segregation_energy_eV": {"r2SCAN": 0.141}, "r2SCAN": {"neighbours_ang": "1 N at 1.030, 1 Ga at 2.050, 1 Ga at 2.056, 1 Ga at 2.091, 1 N at 2.306, 1 N at 2.313", "bader_charge_e": 0.37, "gap_on_a_mesh_that_misses_the_band_edges_eV": 2.81}}, {"height_ang": -3.66, "segregation_energy_eV": {"r2SCAN": -0.02, "HSE06": -0.027, "PBEsol": -0.014, "r2SCAN in VASP": -0.022}, "r2SCAN": {"neighbours_ang": "1 N at 1.009, 1 Ga at 1.913", "bader_charge_e": 0.24, "gap_on_a_mesh_that_misses_the_band_edges_eV": 2.89}}, {"height_ang": 4.17, "segregation_energy_eV": {"r2SCAN": 0.343}, "r2SCAN": {"neighbours_ang": "1 N at 1.012, 1 Ga at 1.843, 2 Ga at 2.280", "bader_charge_e": 0.23, "gap_on_a_mesh_that_misses_the_band_edges_eV": 2.71}}, {"height_ang": -4.4, "segregation_energy_eV": {"r2SCAN": 0.294}, "r2SCAN": {"neighbours_ang": "1 N at 1.025, 3 Ga at 2.047, 1 Ga at 2.171, 3 N at 2.350", "bader_charge_e": 0.35, "gap_on_a_mesh_that_misses_the_band_edges_eV": 2.9}}, {"height_ang": 4.51, "segregation_energy_eV": {"r2SCAN": 0.325}, "r2SCAN": {"neighbours_ang": "1 N at 1.031, 2 Ga at 2.048, 1 Ga at 2.100, 2 N at 2.301", "bader_charge_e": 0.37, "gap_on_a_mesh_that_misses_the_band_edges_eV": 2.73}}, {"height_ang": -10.8, "segregation_energy_eV": {"r2SCAN": 0.178}, "r2SCAN": {"neighbours_ang": "1 N at 1.020, 1 Ga at 1.862, 1 Ga at 2.213, 1 Ga at 2.248, 1 N at 2.288", "bader_charge_e": 0.26, "gap_on_a_mesh_that_misses_the_band_edges_eV": 2.89}}, {"height_ang": -11.06, "segregation_energy_eV": {"r2SCAN": 0.129}, "r2SCAN": {"neighbours_ang": "1 N at 1.031, 2 Ga at 2.051, 1 Ga at 2.097, 2 N at 2.305", "bader_charge_e": 0.37, "gap_on_a_mesh_that_misses_the_band_edges_eV": 2.9}}, {"height_ang": 11.16, "segregation_energy_eV": {"r2SCAN": 0.48}, "r2SCAN": {"neighbours_ang": "1 N at 1.025, 1 Ga at 2.033, 2 Ga at 2.054, 1 Ga at 2.172, 1 N at 2.332, 1 N at 2.355, 1 N at 2.360", "bader_charge_e": 0.35, "gap_on_a_mesh_that_misses_the_band_edges_eV": 2.82}}, {"height_ang": -11.45, "role": "the reference", "stands_at_eV": 0.0, "r2SCAN": {"neighbours_ang": "1 N at 1.008, 1 Ga at 1.909", "bader_charge_e": 0.24, "gap_on_a_mesh_that_misses_the_band_edges_eV": 2.85}}], "clean_fault_r2SCAN": {"energy_mJ_per_m2": 52.3, "expansion_along_the_normal_ang": 0.009, "volume_for_each_site_ang3": 11.38}, "perfect_crystal_r2SCAN": {"space_group": "P6_3mc (186)", "unstrained_cell_to_which_the_indices_refer": {"a_ang": 3.184, "b_ang": 3.184, "c_ang": 5.184, "alpha": 90.0, "beta": 90.0, "gamma": 120.0}, "bulk_modulus_at_fixed_shape_and_sites_GPa": 197, "unstrained_gap_eV": 2.37}, "structures_r2SCAN": {"about": "The atoms are those nearest the guest, in Å from it, with z along the fault's normal.", "cell_ang": [[9.551, -5.514, 0.0], [0.0, 11.029, 0.0], [-1.592, -0.919, 25.93]], "at_a_height_of_-1.07_ang": ["H 0.000 0.000 0.000", "N 0.000 0.000 1.009", "Ga -0.001 0.000 -1.918", "Ga 1.648 0.952 1.455", "Ga 0.000 -1.904 1.455", "Ga -1.649 0.952 1.455", "N 1.628 -0.940 -1.909", "N -1.629 -0.940 -1.909", "N 0.000 1.880 -1.909", "N 3.180 0.002 0.739", "N 1.591 2.753 0.739", "N -1.589 -2.755 0.739", "N 1.588 -2.755 0.739", "N -3.181 0.002 0.739", "N -1.592 2.753 0.739", "Ga 1.605 2.758 -1.211", "Ga 3.191 0.011 -1.211", "Ga 1.585 -2.769 -1.211", "Ga -1.586 -2.769 -1.211", "Ga -3.192 0.011 -1.211", "Ga -1.606 2.758 -1.211"], "at_the_reference": ["H 0.000 0.000 0.000", "N 0.000 -0.001 1.008", "Ga 0.000 -0.001 -1.909", "Ga 0.000 1.902 1.462", "Ga -1.648 -0.952 1.462", "Ga 1.648 -0.952 1.462", "N 0.000 1.879 -1.901", "N -1.628 -0.941 -1.901", "N 1.628 -0.941 -1.901", "N -1.587 2.755 0.749", "N 1.587 2.755 0.749", "N -3.180 -0.004 0.749", "N 3.180 -0.004 0.749", "N -1.593 -2.753 0.749", "N 1.593 -2.753 0.749", "Ga -1.601 2.759 -1.199", "Ga 1.601 2.759 -1.199", "Ga -3.191 0.006 -1.199", "Ga 3.191 0.006 -1.199", "Ga -1.590 -2.768 -1.199", "Ga 1.590 -2.768 -1.199"]}, "run_times": ["r²SCAN relaxation of the perfect crystal, in our DFT code (4 atoms): 12 s on 8 vCPUs (AMD EPYC).", "r²SCAN relaxation of a fault, with single points of it and of the perfect crystal, in our DFT code, 2 runs (20 to 40 atoms): 42 to 134 s each on 16 vCPUs (AMD EPYC).", "a search of a guest's sites and forms on the learned potential PET-MAD (240 atoms): 225 s on 16 vCPUs (Intel Xeon).", "r²SCAN runs of the wide cell without a guest, in our DFT code, 2 runs (240 atoms): 25 to 125 s each on 16 vCPUs (AMD EPYC).", "r²SCAN relaxation and single point of a guest at one site, in our DFT code, 26 runs (241 atoms): 315 to 2,110 s each on 16 vCPUs (AMD EPYC, Intel Xeon).", "HSE06 single points on r²SCAN's structures, in our DFT code (241 atoms): 73 s on one H200.", "PBEsol search for the perfect crystal's volume, in our DFT code (4 atoms): 4 s on 8 vCPUs (AMD EPYC).", "PBEsol single points on r²SCAN's structures, in our DFT code, 3 runs (241 atoms): 134 to 160 s each on 16 vCPUs (AMD EPYC)."]}